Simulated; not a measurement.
{"material": "Pm-3m TmAu(110) on F-43m BAs(110)", "family": "metals on semiconductors and insulators", "design": {"substrate": "BAs", "film": "TmAu", "fit": 1}, "method": "One abrupt interface between two stoichiometric slabs in vacuum, at 0 K, with the film strained to the substrate. Each crystal was relaxed beforehand in r²SCAN+rVV10 in VASP. The learned potential PET-MAD ranked its faces and endings, and with D3 chose the arrangement, and but for a ferromagnet set the film's thinning and inner displacements and each slab's far face, which DFT holds as they are. r²SCAN+rVV10 in our DFT code (PAW, 480 eV, dipole correction) relaxed up to 6 Å on each side of the interface, and the same atoms of each slab alone, for up to three pairs of endings. The values are those of the pair with the highest work of separation less what its two cuts cost in the potential. Band edges are those of the unstrained bulk crystals in HSE06, plus any spin–orbit shift from r²SCAN in VASP, lined up by the atoms' potentials in each slab's middle, and followed to the interface along any field there.", "check_against_measurements": {"summary": "The barriers were compared with published measurements on 249 pairs, whatever face was measured and with a pair's two barriers related by its measured gap, and were 0.45 eV off for electrons and 0.53 for holes (root mean square), with the largest misses on wide gaps. Their differences between two substrates under one metal beat predicting none, though for electrons only narrowly without the gaps of over 5 eV, but those between two metals on one substrate didn't: they were 0.44 eV off against 0.38, though 70% of those measured at 0.2 eV or more had the right sign. The works were compared with those of 62 pairs, mostly from liquid drops on ceramics or glass and then raised by 28% (the median by which the solid metals' calculated surface energies exceed their liquids' measured surface tensions), and were 0.76 J/m² too high on average, most of all on nitrides, SiC and diamond, and their differences were worse than predicting none (1.04 against 0.54 J/m²). The dipole is unchecked. Where two metals' barriers were calculated to differ by 0.65 eV or more, the measured difference was typically a third of that, so a ranking of metals is the calculation's, and may not hold in real contacts. The 25 electron barriers that were calculated at 0.6 eV or less, with 1.5 eV or more for holes, were 0.5 eV too low on average. About a fifth of the library was added after this comparison: most of its magnets, ordered alloys and semimetals, every crystal of over 24 atoms, and those with Pr, Nd or a noble gas. Eleven electron barriers with those metals, seven of them Cr's, were then 0.77 eV off, or 0.43 without Cr on BN, which was 2.2 eV too low. Three more were stopped unfinished.", "properties": {"electron barrier": {"bar": "missed, with an error in a change of substrate of 0.63 eV, against a bar of 0.40 and 1.31 for predicting no change", "least_change_taken_as_resolved": "0.65 eV"}, "hole barrier": {"bar": "missed, with an error in a change of substrate of 0.80 eV, against a bar of 0.40 and 1.71 for predicting no change", "least_change_taken_as_resolved": "0.8 eV"}}, "failed": {"a barrier's change between two metals on one substrate": "an error of 0.44 eV, against a bar of 0.40 and 0.38 for predicting no change", "work of separation": "an error in a change of 1.04 J/m², against a bar of 0.45 and 0.54 for predicting no change"}}, "known_limit": "Against measurements of liquid metals on crystals with a gap, this method's works of separation did worse than predicting no change. They are those of ideal, clean faces, and can be many times the measured ones, above all on diamond, SiC and nitrides. Where our DFT code holds a lanthanide's 4f shell in the core, it uses pslibrary's PAW files with an added f projector. That projector was set by agreement with VASP, so a repeat in VASP isn't wholly independent. Our DFT code often warns that a k-mesh, which is shifted off Γ, lacks the crystal's symmetry. For 107 bulk crystals with that warning, the HSE06 gaps were within 0.1 eV of VASP's. Its effect on the slabs is untested.", "warnings": ["The 4f electrons of Tm are held in the core, as for a trivalent atom.", "Nothing tests whether the two crystals would react, or whether this interface could be grown. Other faces, endings or oxygen contents can give very different values."], "caution": "Some of these results are doubtful; see the notes after them.", "substrate": {"formula": "BAs", "space_group": "F-43m", "lattice_lengths_A": [4.78, 4.78, 4.78], "face": "(110)", "cells_in_the_ending": 1, "outer_planes_before_relaxing": "BAs, BAs at 1.7 Å", "hse06_gap_eV": 1.75, "spin_orbit_coupling_included": true, "bare_ionisation_energy_eV": 5.45, "bare_electron_affinity_eV": 3.69}, "film": {"formula": "TmAu", "space_group": "Pm-3m", "lattice_lengths_A": [3.51, 3.51, 3.51], "face": "(110)", "cells_in_the_ending": 1, "outer_planes_before_relaxing": "TmAu, TmAu at 2.5 Å", "bare_work_function_eV": 3.59}, "fit": "1 cell of TmAu(110) on 1 of BAs(110), with [001] along [1-10], in 16.2 Å² and 38 atoms; the film is strained by −3.7% and −3.7% in the plane and +3.9% along its normal", "values": {"electron_barrier_eV": 1.54, "hole_barrier_eV": 0.22, "work_of_separation_J_per_m2": 2.34, "shortest_distance_across_A": 2.64, "interface_dipole_eV": -1.64}, "standard_errors": {"electron_barrier_eV": 0.2, "hole_barrier_eV": 0.2}, "definitions": {"electron_barrier_eV": "The substrate's conduction edge less the Fermi level.", "hole_barrier_eV": "The Fermi level less the substrate's valence edge.", "work_of_separation_J_per_m2": "The energy to part the interface into two relaxed slabs, with the film still strained.", "shortest_distance_across_A": "The shortest distance between an atom of the substrate and one of the film.", "interface_dipole_eV": "How far joining raises the film's levels against the substrate's, from where a common vacuum level puts them.", "standard_errors": "Rough allowances for tied endings, a field in a slab or charge in r²SCAN's bands. They aren't statistical, and leave out the method's own error."}, "search": ["the learned potential PET-MAD, with D3's dispersion, relaxed 32 placings, and has a work of separation of 2.42 J/m² for this one", "BAs ends, before relaxing and in one cell of its face, in BAs, BAs at 1.7 Å", "TmAu ends, before relaxing and in one cell of its face, in TmAu, TmAu at 2.5 Å", "the potential has no spin, and was given Y in place of Tm"], "other_endings": [], "bonding": "shortest distance across 2.64 Å (Tm–B, the film's atom first); contacts within 1.17 times their covalent radii and 0.7 Å of both atoms' shortest: Tm–B 12.4 per nm² at 2.64 Å, Tm–As 12.4 per nm² at 2.90–3.01 Å", "structure": {"cell_A": [[3.38, 0.0, 0.0], [0.0, 4.78, 0.0], [0.0, 0.0, 50.4]], "symbols": "B As B As B As B As B As B As B As B As B As B As B As B As B As B As Tm Au Tm Au Tm Au Tm Au Tm Au", "substrate_atoms": 28, "positions_from_the_learned_potential_A": [[1.69, 2.12, 8.11], [3.38, 1.12, 7.58], [3.38, 4.78, 9.41], [1.69, 3.61, 9.42], [1.69, 2.38, 11.12], [0.0, 1.19, 11.11], [0.0, 0.0, 12.8], [1.69, 3.59, 12.8], [1.69, 2.39, 14.49], [0.0, 1.2, 14.49], [0.0, 0.0, 16.18], [1.69, 3.59, 16.18], [1.69, 2.39, 17.87], [0.0, 1.2, 17.87], [0.0, 4.78, 19.56], [1.69, 3.59, 19.56], [1.69, 2.39, 21.25], [0.0, 1.2, 21.25], [0.0, 0.0, 22.94], [1.69, 3.59, 22.94], [1.69, 2.39, 24.63], [0.0, 1.2, 24.63], [3.38, 4.77, 26.31], [1.69, 3.59, 26.31], [1.69, 2.37, 27.98], [3.38, 1.18, 28.01], [3.38, 4.77, 29.68], [1.69, 3.54, 29.7], [1.66, 1.07, 42.82], [3.35, 3.46, 42.38], [1.66, 3.46, 39.91], [3.35, 1.07, 40.28], [1.66, 1.07, 37.32], [3.35, 3.46, 37.32], [1.67, 3.45, 34.75], [3.37, 1.06, 34.19], [1.68, 1.09, 31.48], [3.36, 3.46, 32.44]], "relaxed_positions_A": [[1.69, 2.12, 8.11], [3.38, 1.12, 7.58], [3.38, 4.78, 9.41], [1.69, 3.61, 9.42], [1.69, 2.38, 11.12], [0.0, 1.19, 11.11], [0.0, 0.0, 12.8], [1.69, 3.59, 12.8], [1.69, 2.39, 14.49], [0.0, 1.2, 14.49], [0.0, 0.0, 16.18], [1.69, 3.59, 16.18], [1.69, 2.39, 17.87], [0.0, 1.2, 17.87], [0.0, 4.78, 19.56], [1.69, 3.59, 19.56], [1.69, 2.39, 21.25], [0.0, 1.2, 21.25], [0.0, 0.0, 22.94], [1.69, 3.59, 22.94], [1.69, 2.39, 24.63], [0.0, 1.2, 24.63], [3.38, 4.78, 26.32], [1.69, 3.59, 26.32], [1.69, 2.37, 27.99], [3.38, 1.18, 28.03], [3.38, 4.81, 29.76], [1.69, 3.54, 29.74], [1.68, 1.06, 42.54], [3.37, 3.45, 42.1], [1.68, 3.44, 39.63], [3.37, 1.05, 40.0], [1.68, 1.06, 37.04], [3.37, 3.45, 37.04], [1.68, 3.45, 34.59], [3.37, 1.05, 34.16], [1.68, 1.08, 31.48], [3.37, 3.45, 32.35]], "largest_force_eV_per_A": 0.039}, "notes_on_the_results": {"warnings": ["The Fermi level has reached r²SCAN's own valence band, whose carriers hold it back, so the barriers are less sure. The edges are read just behind the relaxed atoms."]}, "run_times": ["structure search with the learned potential PET-MAD and D3 (38 atoms): 77 s on 16 vCPUs (AMD EPYC).", "r²SCAN+rVV10 potentials and edges of a bulk crystal in our DFT code (2 atoms): 4 s on 16 vCPUs (AMD EPYC).", "HSE06 band edges of a bulk crystal in our DFT code (2 atoms): 8 s on 16 vCPUs (Intel Xeon).", "r²SCAN+rVV10 relaxation of a slab in our DFT code, 3 runs (10 to 38 atoms): 27 to 92 s each on 16 vCPUs (AMD EPYC).", "r²SCAN+rVV10 single point of a slab in our DFT code, 3 runs (10 to 38 atoms): 16 to 153 s each on 16 vCPUs (AMD EPYC, Intel Xeon)."]}